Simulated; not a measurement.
{"title": "Electromigration barriers: the Ti interstitial in Al3Ti", "crystal": {"formula": "Al3Ti", "structure": "D022", "space group": "I4/mmm (139)", "r²SCAN conventional cell's edges in Å, and its angles": [3.825, 3.825, 8.561, 90.0, 90.0, 90.0]}, "method": "Plane-wave PAW DFT in our DFT code, in a periodic cell of 108 sites, at the perfect crystal's lattice at 0 K, with no spin–orbit coupling or zero-point energy. The learned potential PET-MAD proposed the starting structures, and gives none of the values. Structures and vibrations are r²SCAN's, without spin, with 0.25 eV of Gaussian smearing and k-points about 0.24 Å⁻¹ apart. Energies are single points on an interpolated mesh that is three times as fine, extrapolated from 0.15 eV of smearing to none, each with a search for lower electronic and magnetic states at 0.39 Å⁻¹. PBEsol and RPBE take those structures, scaled to their own volumes of the crystal. The smooth cutoff's middle is 360 eV in r²SCAN and 360 eV in the others. Each energy is corrected to zero pressure, by r²SCAN's stress and bulk modulus. The vibrations of form 2, form 3, the saddle of hop 5 and the saddle of hop 6 were run separately, in 19 minutes on an H100, and aren't among its listed runs.", "lab_check": "This method missed its lab check. The main method differed from the measured values of 12 energies of vacancies' formation and migration by 12% on average; 5 elements' activation energies of self-diffusion by 3% on average; 5 elements' diffusion coefficients at high temperatures by a factor of 6.9 on average (all too low); 7 tracers' activation energies in compounds by 27% on average (5 too high); and 4 tracers' diffusion coefficients in compounds by a factor of 110 on average (all too low). Those are in Al, Co, Cu, Mo, MoSi2, Ni2Si, Ni3Al, NiAl, TiAl and W, and we found no firm value for Ru, Rh or Ir. Only the compounds' tracers were outside our limits. Compounds were taken as exactly stoichiometric, though a slight excess of one element can move their energies by more than these misses.", "our_tests": "In r²SCAN, in five or six crystals of high symmetry, cells of over twice the size moved 24 single defects' formation energies by 2% on average (0.13 eV at most), and 10 vacancies' barriers by 2% (0.08 eV). One of those cells' 9 searches for an interstitial missed its lowest form, by 0.2 eV. Denser k-points moved such energies by under 1% on average, and prefactors by up to threefold. A second search, on another potential, repeated 20 of 20 defects' barriers, and VASP's single points differed on 13 by under 1% on average (0.04 eV at most). A search can still miss a lower form or route. ", "about": "As this defect travels it carries 1 Ti atom with it. A migration barrier is the highest saddle of the lowest route found on which the defect advances without end, over the lowest form that has the same atoms, which needn't lie on that route. How much it carries depends on its number too, so the activation energy adds its formation energy, with atoms taken from or given to the bulk. That is an effective energy at 300 °C, with the chemical potentials that the bulk's single defects set at the exact composition. Rates are from classical harmonic transition-state theory, with the forms in equilibrium with each other, and are poor for barriers under about 0.15 eV. All methods use r²SCAN's vibrations of all the free atoms, in which any mode under 1.0 THz counts as that, but for a saddle's unstable one. Diffusion is that of a walk on the listed hops. A hop with no prefactor of its own takes that of r²SCAN's limiting one, and a form with no vibrations of its own takes the entropy of r²SCAN's lowest. The walk's count of parallel paths can be threefold off. The temperatures stand for a working chip, an accelerated test and the hottest step in making its wiring, at zero pressure. The current's force isn't calculated here. Lengths are in Å, volumes in Å³, charges in e and moments in μB. Bader charges are rough, and are left out where the program found their basins unstable. In r²SCAN the Ti interstitial rests at 0 K as Ti on Al's site and Al interstitial, which is 1.26 eV lower, and its barrier counts from there.", "search": {"about": "The potential tried the extra atom's hops, alone and in exchange with a neighbour. The defect could have at most two further misplaced atoms or empty sites, within about 5 Å. It sought no saddle over 7 eV. r²SCAN screened the likely hops by single points, and refined the lowest routes by climbing-image elastic bands.", "on the potential": {"forms": 8, "elastic bands": 194}, "in r²SCAN": {"single points": 23, "relaxations": 5, "elastic bands": 6}}, "effective formation energy of its lowest form, eV": {"r²SCAN": 3.57, "PBEsol": 3.57, "RPBE": 3.32, "spread": "0.25 eV, or 7% of their mean size"}, "binding energy of form 1 against its parts far apart (Ti on Al's site and Al interstitial), in eV, positive if bound": {"r²SCAN": 0.03, "PBEsol": 0.04, "RPBE": 0.04}, "supercell": [[-11.474, 0.0, 0.0], [0.0, 11.474, 0.0], [5.737, -5.737, -12.8422]], "perfect crystal, in r²SCAN": {"Al": {"mean Bader charge": -0.3, "mean Bader volume": 16.83}, "Ti": {"mean Bader charge": 0.89, "mean Bader volume": 12.22}}, "forms, with energies over each method's lowest": [{"form": 1, "energy, eV": {"r²SCAN": 0.0, "PBEsol": 0.0, "RPBE": 0.0}, "in r²SCAN": {"parts": [{"part": "Ti on Al's site", "site's multiplicity and symmetry": "2, 4/mmm", "neighbours": {"Ti": "1 at 2.75, 2 at 2.79, 1 at 2.81", "Al": "2 at 2.81, 4 at 2.83, 2 at 2.89"}, "moment": 0.47}, {"part": "Al interstitial", "neighbours": {"Al": "1 at 2.31, 4 at 2.42", "Ti": "4 at 2.84"}}], "dumbbell": "Al and Al share Al's site, 2.32 Å apart along about ⟨001⟩.", "the parts' distances from each other, from an antisite's lattice site": [4.12], "other atoms far off any site, with that distance": [["Al", 1.15]], "structure": {"elements, in order": "Al81Ti28", "positions": [[-3.8248, -1.8926, -6.3982], [-1.8989, 7.6487, -6.3851], [0.0321, 7.6686, -4.3295], [0.0129, -1.9062, -6.4265], [1.9139, 7.6478, -6.43], [-5.7771, 7.689, -2.1799], [-7.662, -1.9018, -6.4338], [-5.7568, 7.6495, -6.3982], [-5.7221, 9.5468, -0.0151], [-5.7579, 0.0082, -2.1326], [-3.8644, 9.6018, -2.1799], [-3.8356, 0.0019, -4.2967], [-3.8232, 1.9107, -6.43], [-1.9029, 0.0124, -6.4284], [-1.9097, 9.5755, -0.0143], [-1.9069, 0.01, -2.1402], [0.0508, 9.601, -2.1453], [0.0309, 0.0165, -4.2927], [0.0064, 1.9139, -6.4311], [1.9137, 0.0087, -6.4379], [-9.5754, 9.5457, 0.0025], [-9.5448, 0.0072, -2.1267], [-7.6576, 9.5825, -2.1327], [-7.6663, 0.0168, -4.2957], [-7.6581, 1.9108, -6.4379], [-5.7475, 0.0126, -6.4338], [-1.9116, 5.7363, -8.5325], [-1.9121, -3.8423, -10.695], [-0.0167, 5.7367, -10.7064], [-5.7209, 1.9262, 0.0025], [-5.7764, 3.7738, -2.1454], [-3.8688, 1.8774, -2.1417], [-3.8442, 3.7923, -4.3297], [-3.8241, 5.7235, -6.3852], [-1.9059, 3.8173, -6.4183], [1.8997, 5.7376, -8.5535], [1.8696, -3.8591, -10.6946], [3.8252, 5.7367, -10.6996], [-1.9139, 1.8984, 0.0031], [-1.9135, 3.5862, -2.2761], [0.0486, 1.88, -2.1379], [0.0319, 3.7927, -4.3194], [0.0073, 5.7305, -6.4183], [1.9107, 3.8181, -6.4311], [-5.7252, 5.7355, -8.5378], [-5.6932, -3.8591, -10.6832], [-3.8069, 5.7369, -10.6949], [-9.5765, 1.9272, 0.0205], [-9.5293, 3.7759, -2.1379], [-7.6565, 1.8954, -2.1267], [-7.6659, 3.7936, -4.2927], [-7.6618, 5.7276, -6.4285], [-5.7431, 3.8117, -6.4265], [-1.9108, -1.9241, -8.5378], [-1.9119, -0.0005, -10.6996], [-0.0343, -1.9565, -10.6944], [-5.7507, 5.7345, -0.0145], [-4.0566, 5.7193, -2.3093], [-1.9116, 5.7363, -1.1674], [1.8912, -1.9341, -8.5228], [1.683, -0.0018, -10.5739], [3.8262, -2.1427, -10.5614], [-1.9094, 5.7342, 1.1473], [-1.8949, 7.8813, -2.3093], [0.2386, 5.7381, -2.276], [-5.7185, -1.9307, -8.5076], [-5.5065, -0.0015, -10.5614], [-3.7901, -1.956, -10.6832], [-9.5477, 5.7386, 0.0032], [-9.5267, 7.6934, -2.1416], [-7.6594, 5.7315, -2.1402], [-1.9129, 1.925, -8.5536], [-1.9119, 3.8415, -10.7065], [-0.033, 1.9546, -10.7051], [1.8906, 1.934, -8.541], [1.8701, 3.8579, -10.7051], [3.8266, 2.1418, -10.5739], [-5.7152, 1.9335, -8.5226], [-5.6927, 3.859, -10.6944], [-3.7902, 1.9551, -10.6945], [-7.6513, 7.6602, -4.2968], [-3.8115, -3.8378, -8.5167], [-0.0187, -3.8389, -8.5456], [3.8303, -3.848, -8.5324], [-5.7978, -1.8515, -4.2925], [-3.8012, -0.0056, -8.5323], [-1.8587, -1.841, -4.3058], [-0.0211, 0.0022, -8.5486], [1.929, -1.8958, -4.2895], [3.8219, 0.0027, -8.6217], [-7.6506, 0.0014, 0.0071], [-5.7537, 1.8955, -4.2896], [-3.8104, 3.8433, -8.5456], [-3.8295, -0.0066, -0.0095], [-1.909, 1.8858, -4.3046], [-0.0127, 3.8374, -8.5628], [0.0075, 0.0014, 0.0075], [1.9243, 1.9002, -4.288], [3.8224, 3.8459, -8.5486], [-7.6506, 3.8172, 0.0075], [-5.8085, 5.6832, -4.3058], [-3.7499, 3.9023, -0.0091], [-1.8707, 5.6952, -4.23], [-0.0737, 3.8985, 0.0053], [1.9387, 5.7335, -4.3046], [-7.6427, 7.6542, -0.0095], [-3.7499, 7.5747, -0.0262], [-0.0775, 7.5747, -0.009], [-3.8537, 7.6781, -4.3348]]}}}, {"form": 2, "energy, eV": {"r²SCAN": 0.0, "PBEsol": 0.0, "RPBE": 0.0}, "in r²SCAN": {"parts": [{"part": "Ti on Al's site", "site's multiplicity and symmetry": "2, 4/mmm", "moment": 0.49}, {"part": "Al interstitial", "neighbours": {"Al": "1 at 2.31, 4 at 2.42", "Ti": "1 at 2.79, 3 at 2.84"}}], "dumbbell": "Al and Al share Al's site, 2.31 Å apart along about ⟨001⟩.", "the parts' distances from each other, from an antisite's lattice site": [5.55], "other atoms far off any site, with that distance": [["Al", 1.15]], "its vibrations' entropy over form 1's, with thermal expansion, in k": -0.1, "its share of these defects at 300 °C": 0.29}}, {"form": 3, "energy, eV": {"r²SCAN": 0.05, "PBEsol": 0.07, "RPBE": 0.07}, "in r²SCAN": {"parts": [{"part": "Ti on Al's site", "site's multiplicity and symmetry": "2, 4/mmm", "moment": 0.56}, {"part": "Al interstitial", "neighbours": {"Al": "1 at 2.32, 4 at 2.42", "Ti": "4 at 2.84"}}], "dumbbell": "Al and Al share Al's site, 2.32 Å apart along about ⟨001⟩.", "the parts' distances from each other, from an antisite's lattice site": [4.02], "other atoms far off any site, with that distance": [["Al", 1.16]], "its vibrations' entropy over form 1's, with thermal expansion, in k": 0.0, "its share of these defects at 300 °C": 0.1}}, {"form": 4, "energy, eV": {"r²SCAN": 0.59, "PBEsol": 0.52, "RPBE": 0.5}, "in r²SCAN": {"parts": [{"part": "Ti on Al's site", "site's multiplicity and symmetry": "4, -4m2"}, {"part": "Al interstitial", "neighbours": {"Al": "1 at 2.31, 4 at 2.41", "Ti": "4 at 2.86"}}], "dumbbell": "Al and Al share Al's site, 2.31 Å apart along about ⟨001⟩.", "the parts' distances from each other, from an antisite's lattice site": [3.85], "other atoms far off any site, with that distance": [["Al", 1.11]]}}, {"form": 5, "energy, eV": {"r²SCAN": 1.26, "PBEsol": 1.04, "RPBE": 1.05}, "in r²SCAN": {"parts": [{"part": "Ti interstitial", "neighbours": {"Al": "1 at 2.34, 4 at 2.48", "Ti": "4 at 2.78"}}], "dumbbell": "Ti and Al share Al's site, 2.34 Å apart along about ⟨001⟩.", "other atoms far off any site, with that distance": [["Al", 1.34]]}}], "hops, with energies likewise": [{"hop": 1, "from form": 4, "to form": 4, "moves": ["Al goes 2.0 Å, from Al's site to off the sites", "Al goes 2.0 Å, from off the sites to Al's site", "Al goes 1.08 Å along about ⟨001⟩, from Al's site to off the sites", "Al goes 1.08 Å along about ⟨001⟩, from off the sites to Al's site"], "saddle, eV": {"r²SCAN": 1.64, "PBEsol": 1.47, "RPBE": 1.39}}, {"hop": 2, "from form": 5, "to form": 3, "moves": ["Al goes 2.0 Å, from Al's site to off the sites", "Al goes 1.93 Å, from off the sites to Al's site", "Al goes 1.15 Å along about ⟨001⟩, from Al's site to off the sites", "Ti goes 1.0 Å along about ⟨001⟩, from off the sites to Al's site"], "saddle, eV": {"r²SCAN": 1.73, "PBEsol": 1.5, "RPBE": 1.48}}, {"hop": 3, "from form": 5, "to form": 4, "moves": ["Ti goes 2.14 Å, from off the sites to Al's site", "Al goes 2.13 Å, from Al's site to off the sites", "Al goes 1.36 Å along about ⟨001⟩, from off the sites to Al's site", "Al goes 1.2 Å along about ⟨001⟩, from Al's site to off the sites"], "saddle, eV": {"r²SCAN": 1.93, "PBEsol": 1.68, "RPBE": 1.66}, "r²SCAN Vineyard prefactor from form 1, THz": 15.0}, {"hop": 4, "from form": 4, "to form": 4, "moves": ["Ti goes 2.45 Å, from Al's site to Al's site", "Al goes 2.15 Å, from Al's site to off the sites", "Al goes 2.15 Å, from off the sites to Al's site", "Al goes 1.19 Å along about ⟨001⟩, from Al's site to off the sites", "Al goes 1.19 Å along about ⟨001⟩, from off the sites to Al's site"], "saddle, eV": {"r²SCAN": 2.06, "PBEsol": 1.9, "RPBE": 1.85}, "r²SCAN Vineyard prefactor from form 1, THz": 16.0}, {"hop": 5, "from form": 4, "to form": 4, "moves": ["Al goes 2.09 Å, from Al's site to off the sites", "Al goes 2.09 Å, from off the sites to Al's site", "Al goes 1.16 Å along about ⟨001⟩, from off the sites to Al's site", "Al goes 1.16 Å along about ⟨001⟩, from Al's site to off the sites"], "saddle, eV": {"r²SCAN": 2.09, "PBEsol": 1.91, "RPBE": 1.83}, "r²SCAN Vineyard prefactor from form 1, THz": 17.0}, {"hop": 6, "from form": 5, "to form": 4, "moves": ["Ti goes 2.16 Å, from off the sites to Al's site", "Al goes 2.13 Å, from Al's site to off the sites", "Al goes 1.3 Å along about ⟨001⟩, from off the sites to Al's site", "Al goes 1.14 Å along about ⟨001⟩, from Al's site to off the sites"], "saddle, eV": {"r²SCAN": 2.13, "PBEsol": 1.94, "RPBE": 1.93}, "r²SCAN Vineyard prefactor from form 1, THz": 23.0}], "directions": {"in the basal plane": {"the hops in one period of r²SCAN's route, each in some orientation and sense": [3, 1, 3], "limiting hop": {"r²SCAN": 3, "PBEsol": 3, "RPBE": 3}, "migration barrier, eV": {"r²SCAN": 1.93, "PBEsol": 1.68, "RPBE": 1.66, "spread": "0.27 eV, or 15% of their mean size"}, "form 1 isn't on this route, whose barrier from its own lowest form is, in eV": {"r²SCAN": 1.34, "PBEsol": 1.16, "RPBE": 1.16}, "each method's limiting saddle over the plain Ti interstitial, eV": {"r²SCAN": 0.66, "PBEsol": 0.64, "RPBE": 0.61}, "activation energy, with its formation, eV": {"r²SCAN": 5.5, "PBEsol": 5.24, "RPBE": 4.98, "spread": "0.52 eV, or 10% of their mean size"}, "r²SCAN migration volume": 4.1, "rates": {"r²SCAN unstable mode, i THz": 3.2, "r²SCAN Vineyard prefactor from form 1, in the fixed cell, THz": 15.0, "prefactor with thermal expansion, as used, THz": 50.0, "log10 of the passages over one such saddle each way, per second, over the number of defects in the lowest form": {"100 °C": {"r²SCAN": -12.3, "PBEsol": -8.9, "RPBE": -8.7, "spread": 3.6}, "300 °C": {"r²SCAN": -3.2, "PBEsol": -1.0, "RPBE": -0.9, "spread": 2.3}, "400 °C": {"r²SCAN": -0.7, "PBEsol": 1.1, "RPBE": 1.3, "spread": 2.0}}}, "log10 of the defect's own diffusion coefficient at 300 °C, in cm²/s": {"r²SCAN": -19.1, "PBEsol": -17.0, "RPBE": -16.8}, "limiting saddle, in r²SCAN": {"moving atoms": [{"element": "Ti", "off the straight line": 0.12, "neighbours": {"Al": "1 at 2.39, 3 at 2.43, 1 at 2.58", "Ti": "1 at 2.76, 2 at 2.77"}}, {"element": "Al", "off the straight line": 0.2, "neighbours": {"Ti": "1 at 2.39, 1 at 2.52, 2 at 2.92", "Al": "2 at 2.45, 1 at 2.62, 1 at 2.87, 2 at 2.95"}}, {"element": "Al", "off the straight line": 0.04, "neighbours": {"Ti": "1 at 2.42, 2 at 2.73, 2 at 2.82", "Al": "1 at 2.47, 2 at 2.50, 1 at 2.52"}}, {"element": "Al", "off the straight line": 0.04, "neighbours": {"Al": "1 at 2.62, 1 at 2.67, 3 at 2.70, 1 at 3.04, 2 at 3.30", "Ti": "2 at 2.69, 2 at 2.75"}}], "structure": {"elements, in order": "Al81Ti28", "positions": [[-3.9515, -1.5965, -6.5492], [-1.0123, 7.6493, -6.3467], [0.0523, 7.6493, -3.9582], [0.1341, -1.6655, -6.4464], [1.8552, 7.6493, -6.4113], [-7.6582, 7.6493, -4.3014], [-7.6721, -1.9085, -6.4352], [-5.8278, 7.6494, -6.4994], [-5.7542, 9.5811, 0.044], [-5.7609, 0.0242, -2.1267], [-3.8262, 9.7089, -2.0227], [-3.8325, 0.0216, -4.2448], [-3.8511, 1.9123, -6.4242], [-1.8907, 0.0713, -6.4359], [-1.8988, 9.5797, 0.0461], [-1.8886, 0.0267, -2.132], [0.0267, 9.6046, -2.0933], [-0.0048, 0.0103, -4.2404], [0.0279, 1.9124, -6.4192], [1.9859, 0.0614, -6.4216], [-9.5491, 9.5751, 0.0291], [-9.5516, 0.0161, -2.1341], [-7.6641, 9.5983, -2.1326], [-7.6328, -0.018, -4.2594], [-7.6572, 1.9124, -6.4203], [-5.831, 0.066, -6.4328], [-1.9109, 5.7643, -8.4256], [-1.912, -3.8246, -10.6626], [-0.0075, 5.7321, -10.6953], [-5.7443, 1.9124, 0.0233], [-5.7609, 3.8005, -2.1268], [-3.8307, 1.9124, -2.13], [-3.8325, 3.8031, -4.2449], [-3.9514, 5.4215, -6.5491], [-1.8908, 3.7534, -6.4358], [1.9314, 5.707, -8.5958], [1.919, -3.8246, -10.7165], [3.8217, 5.7359, -10.71], [-1.9034, 1.9124, 0.008], [-1.8886, 3.798, -2.132], [0.0158, 1.9123, -2.1315], [-0.0048, 3.8143, -4.2404], [0.134, 5.4902, -6.4463], [1.9859, 3.7634, -6.4216], [-5.7767, 5.7051, -8.626], [-5.7401, -3.8246, -10.701], [-3.8107, 5.7323, -10.6821], [-9.5584, 1.9123, 0.0283], [-9.5516, 3.8086, -2.1341], [-7.6548, 1.9124, -2.1336], [-7.6328, 3.8426, -4.2593], [-7.672, 5.7331, -6.4352], [-5.8309, 3.7588, -6.4328], [-1.9109, -1.9396, -8.4254], [-1.9082, -0.0112, -10.6887], [-0.0075, -1.9074, -10.6953], [-5.7542, 5.7176, 0.044], [-5.897, 7.6493, -2.0252], [-3.8262, 5.5897, -2.0227], [1.9314, -1.8823, -8.5959], [1.9102, 0.0031, -10.7158], [3.8216, -1.9112, -10.71], [-1.8988, 5.719, 0.0462], [-1.8028, 7.6493, -1.9879], [0.0267, 5.6941, -2.0932], [-5.7767, -1.8804, -8.6261], [-5.7381, 0.0039, -10.7107], [-3.8107, -1.9075, -10.6821], [-9.5491, 5.7236, 0.0291], [-9.5092, 7.6493, -2.0895], [-7.6641, 5.7004, -2.1327], [-1.8965, 1.9124, -8.5816], [-1.9082, 3.8359, -10.6887], [-0.0051, 1.9124, -10.7131], [1.9125, 1.9124, -8.5974], [1.9102, 3.8216, -10.7158], [3.8183, 1.9123, -10.7172], [-5.7602, 1.9124, -8.5917], [-5.7381, 3.8208, -10.7107], [-3.8179, 1.9124, -10.7094], [-3.8641, 7.6493, -3.4368], [-3.8713, -3.8246, -8.5104], [0.0776, -3.8247, -8.6238], [3.797, -3.8246, -8.5693], [-5.6674, -1.9703, -4.3042], [-3.8324, 0.0467, -8.5987], [-1.942, -1.9587, -4.3038], [0.008, 0.0144, -8.5746], [1.9049, -1.901, -4.2726], [3.8088, 0.0272, -8.5828], [-7.6575, 0.0169, 0.0171], [-5.7512, 1.9123, -4.2737], [-3.8324, 3.7781, -8.5986], [-3.8241, 0.0125, 0.0106], [-1.9152, 1.9123, -4.28], [0.008, 3.8103, -8.5746], [0.0133, 0.0108, 0.0052], [1.9307, 1.9123, -4.2706], [3.8088, 3.7975, -8.5828], [-7.6575, 3.8078, 0.0171], [-5.6675, 5.7949, -4.3041], [-3.824, 3.8122, 0.0106], [-1.942, 5.7834, -4.3039], [0.0134, 3.8139, 0.0052], [1.9049, 5.7257, -4.2726], [-7.6547, 7.6493, 0.0137], [-3.8278, 7.6493, -0.0306], [0.0198, 7.6493, 0.0185], [-3.3421, 7.6496, -5.8032]]}}}, "along c": {"the hops in one period of r²SCAN's route, each in some orientation and sense": [4, 3, 2, 2, 3], "limiting hop": {"r²SCAN": 4, "PBEsol": 4, "RPBE": 5}, "migration barrier, eV": {"r²SCAN": 2.06, "PBEsol": 1.9, "RPBE": 1.83, "spread": "0.23 eV, or 12% of their mean size"}, "form 1 isn't on this route, whose barrier from its own lowest form is, in eV": {"r²SCAN": 2.01, "PBEsol": 1.83, "RPBE": 1.79}, "each method's limiting saddle over the plain Ti interstitial, eV": {"r²SCAN": 0.8, "PBEsol": 0.86, "RPBE": 0.78}, "activation energy, with its formation, eV": {"r²SCAN": 5.63, "PBEsol": 5.46, "RPBE": 5.15, "spread": "0.48 eV, or 9% of their mean size"}, "r²SCAN migration volume": 4.4, "rates": {"r²SCAN unstable mode, i THz": 2.8, "r²SCAN Vineyard prefactor from form 1, in the fixed cell, THz": 16.0, "prefactor with thermal expansion, as used, THz": 57.0, "prefactor in a method with another limiting hop or lowest form, from r²SCAN's vibrations of those, with thermal expansion, as used, THz": {"RPBE": 81.0}, "log10 of the passages over one such saddle each way, per second, over the number of defects in the lowest form": {"100 °C": {"r²SCAN": -14.1, "PBEsol": -11.9, "RPBE": -10.8, "spread": 3.3}, "300 °C": {"r²SCAN": -4.4, "PBEsol": -2.9, "RPBE": -2.2, "spread": 2.2}, "400 °C": {"r²SCAN": -1.7, "PBEsol": -0.4, "RPBE": 0.2, "spread": 1.9}}}, "log10 of the defect's own diffusion coefficient at 300 °C, in cm²/s": {"r²SCAN": -19.1, "PBEsol": -17.4, "RPBE": -17.0}, "limiting saddle, in r²SCAN": {"moving atoms": [{"element": "Ti", "off the straight line": 0.0, "neighbours": {"Al": "2 at 2.43, 2 at 2.71, 2 at 2.91, 2 at 3.11", "Ti": "2 at 2.63"}}, {"element": "Al", "off the straight line": 0.17, "neighbours": {"Al": "1 at 2.35, 2 at 2.46, 1 at 2.72", "Ti": "1 at 2.43, 1 at 2.65, 1 at 2.71, 1 at 2.88"}}, {"element": "Al", "off the straight line": 0.17, "neighbours": {"Al": "1 at 2.35, 2 at 2.46, 1 at 2.72", "Ti": "1 at 2.43, 1 at 2.65, 1 at 2.71, 1 at 2.88"}}, {"element": "Al", "off the straight line": 0.08, "neighbours": {"Al": "1 at 2.47, 1 at 2.52, 2 at 2.56, 1 at 2.60", "Ti": "3 at 2.71, 1 at 2.78"}}, {"element": "Al", "off the straight line": 0.08, "neighbours": {"Al": "1 at 2.47, 1 at 2.52, 2 at 2.56, 1 at 2.60", "Ti": "3 at 2.71, 1 at 2.78"}}], "structure": {"elements, in order": "Al81Ti28", "positions": [[-3.8292, 7.658, -4.0662], [-1.7521, 6.5022, -6.8945], [-0.0703, 7.6537, -4.358], [-0.0813, -2.0285, -6.4291], [1.9347, 7.6737, -6.4262], [-7.6271, 7.6759, -4.2866], [-7.6716, -1.9367, -6.416], [-5.6556, 7.7655, -6.413], [-5.7361, 9.5402, 0.0043], [-5.8284, 0.004, -2.0528], [-3.8263, 9.5162, -2.0272], [-3.8188, 0.0879, -3.6384], [-3.8191, 1.9079, -6.4303], [-1.7112, 0.0196, -6.4688], [-1.9001, 9.5499, 0.027], [-1.8225, 0.0281, -2.0374], [0.0107, 9.5467, -2.1388], [0.024, 0.0214, -4.2651], [0.0394, 1.9767, -6.4111], [1.8598, -0.0387, -6.4186], [-9.5773, 9.5394, -0.0366], [-9.5696, 0.0003, -2.1357], [-7.6678, 9.5452, -2.1377], [-7.6887, -0.0043, -4.2415], [-7.7435, 1.952, -6.4257], [-6.0782, 0.1429, -6.5158], [-1.9183, 5.6491, -9.2038], [-1.9107, -3.7793, -10.815], [0.0914, 5.733, -10.7894], [-5.7379, 1.9338, -0.0044], [-5.7608, 3.8368, -2.1378], [-3.8169, 2.0287, -2.0345], [-3.8409, 3.8082, -4.2783], [-4.0258, 5.7174, -6.3733], [-1.918, 3.8291, -6.4119], [1.9517, 5.7413, -8.6006], [1.9308, -3.8083, -10.7045], [3.8326, 5.7367, -10.7065], [-1.8967, 1.9346, 0.0366], [-1.8886, 3.8425, -2.1382], [0.016, 1.937, -2.1338], [0.0144, 3.8207, -4.2294], [0.3412, 5.5941, -6.3264], [2.0065, 3.7851, -6.4165], [-5.761, 5.7157, -8.5771], [-5.7477, -3.8098, -10.7034], [-3.9146, 5.7089, -10.8048], [-9.5739, 1.9241, -0.0271], [-9.5583, 3.8395, -2.136], [-7.6649, 1.9291, -2.1362], [-7.6388, 3.8173, -4.26], [-7.5967, 5.7757, -6.4236], [-5.7764, 3.7603, -6.4311], [-1.9078, -1.921, -8.7761], [-1.9125, 0.0157, -10.7186], [0.021, -1.9115, -10.7259], [-5.737, 5.737, 0.0], [-5.758, 7.6484, -2.1163], [-3.8245, 5.7213, -2.1236], [1.8901, -1.9389, -8.5556], [1.9166, -0.0072, -10.7015], [3.8377, -1.9081, -10.6832], [-1.9051, 5.7322, 0.007], [-1.8827, 7.6375, -2.1125], [0.0066, 5.7471, -2.147], [-5.6667, -1.9167, -8.4841], [-5.7436, -0.0101, -10.6952], [-3.8543, -1.9005, -10.7297], [-9.5689, 5.7418, -0.0071], [-9.5747, 7.645, -2.159], [-7.6536, 5.7442, -2.1407], [-1.8961, 1.9288, -8.5639], [-1.9201, 3.7083, -10.8077], [0.0238, 1.9002, -10.7044], [1.9018, 1.9197, -8.5822], [1.928, 3.8079, -10.7059], [3.8213, 1.8975, -10.7062], [-5.7514, 1.9163, -8.6128], [-5.753, 3.8, -10.7084], [-3.8484, 1.8945, -10.704], [-3.985, -0.7652, -5.9477], [-3.79, -3.9375, -8.643], [-0.029, -3.8802, -8.5869], [3.8471, -3.8116, -8.5624], [-5.708, -1.8568, -4.2552], [-3.8044, 0.0084, -8.5378], [-1.947, -1.7994, -4.1992], [0.0157, 0.0069, -8.5865], [1.8899, -1.9253, -4.2798], [3.7862, -0.0106, -8.5872], [-7.6583, -0.0063, 0.0021], [-5.7444, 1.8793, -4.2758], [-3.8231, 3.8329, -8.5725], [-3.8157, 0.0063, -0.0022], [-1.9139, 1.9041, -4.2697], [0.0074, 3.8577, -8.5664], [0.0, 0.0, 0.0], [1.9136, 1.9173, -4.2701], [3.8234, 3.8197, -8.5721], [-7.6555, 3.8393, -0.0131], [-5.7527, 5.73, -4.2556], [-3.818, 3.8391, 0.0092], [-1.9326, 5.7285, -4.3044], [0.0051, 3.8384, 0.0039], [1.9507, 5.7476, -4.255], [-7.656, 7.6348, -0.0092], [-3.8185, 7.6346, 0.0131], [-0.0051, 7.6356, -0.0039], [-2.8683, -2.8684, -6.4211]]}}}}, "for reference, copper's vacancy, calculated alike": {"migration barrier, eV": {"r²SCAN": 0.81, "PBEsol": 0.82, "RPBE": 0.69}, "activation energy, with its formation, eV": {"r²SCAN": 1.96, "PBEsol": 2.07, "RPBE": 1.68}}, "doubts": ["Some of these results are doubtful; see the notes after them."], "notes_on_the_results": {"doubts": ["The search found other magnetic states, lower by up to 0.06 eV in r²SCAN. Their energies are used, but their structures weren't relaxed again. r²SCAN tends to overstate metals' magnetism."]}, "run_times": ["r²SCAN relaxation of the crystal, and its stresses in each functional, in our DFT code (4 atoms): 47 s on 16 vCPUs (AMD EPYC).", "r²SCAN relaxation in our DFT code, 2 runs (108 to 109 atoms): 7 to 40 s each on 16 vCPUs (AMD EPYC).", "r²SCAN single point, with a search for lower electronic states, in our DFT code (108 atoms): 166 s on 16 vCPUs (AMD EPYC).", "PBEsol single point, with a search for lower electronic states, in our DFT code, 10 runs (108 to 109 atoms): 12 to 24 s each on one H200.", "RPBE single point, with a search for lower electronic states, in our DFT code, 10 runs (108 to 109 atoms): 12 to 25 s each on one H200.", "r²SCAN vibrations in our DFT code, 5 runs (108 to 109 atoms): 11 to 227 s each on one H200.", "search for forms and paths on a learned potential (109 atoms): 2,628 s on 16 vCPUs (AMD EPYC).", "r²SCAN single points on proposed structures in our DFT code, 4 runs (109 atoms): 22 to 138 s each on 16 vCPUs (AMD EPYC).", "r²SCAN relaxation in our DFT code, 2 runs (109 atoms): 11 to 15 s each on one H200.", "r²SCAN climbing-image elastic band in our DFT code, 6 runs (109 atoms): 14 to 28 s each on one H200.", "r²SCAN single point, with a search for lower electronic states, in our DFT code, 9 runs (109 atoms): 16 to 40 s each on one H200.", "search for forms and paths on a learned potential (109 atoms): 852 s on 32 vCPUs (AMD EPYC).", "r²SCAN single points on proposed structures in our DFT code (109 atoms): 16 s on one H100.", "r²SCAN relaxation in our DFT code, 2 runs (109 atoms): 10 to 11 s each on one H100.", "r²SCAN single point, with a search for lower electronic states, in our DFT code, 2 runs (109 atoms): 29 to 30 s each on one H100.", "PBEsol single point, with a search for lower electronic states, in our DFT code, 2 runs (109 atoms): 16 to 18 s each on one H100.", "RPBE single point, with a search for lower electronic states, in our DFT code, 2 runs (109 atoms): 17 to 20 s each on one H100.", "r²SCAN vibrations, for some of the atoms, in our DFT code, 4 runs (109 atoms): 68 to 81 s each on one H100."]}